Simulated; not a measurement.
{"formula": "LaZn3As3", "space_group": "R-3", "property": "band gap", "method": {"name": "HSE06, without phonons or spin–orbit coupling, but for the values that name the coupling", "program": "dft", "known_error": "In our tests on 150 semiconductors to which it gave 1 to 4 eV, HSE06 missed the measured gap by 0.3 eV on average, and was up to about 1 eV too narrow in ionic ones."}, "notes": ["In our tests on 16 gaps under 4 eV, HSE06 with the coupling was 0.2 eV narrower than measured on average, and it can be 1 eV narrower in an ionic crystal.", "Coordinates of k are in the reciprocal axes of the conventional cell."], "values": {"band_gap_eV": 1.12, "gap_type": "indirect", "valence_top_at": "Γ", "conduction_bottom_at": "zone-boundary point k = (0.5, 0, 0.5)", "least_direct_gap_eV": 1.41, "least_direct_gap_at": "Γ", "band_gap_with_spin_orbit_eV": 1.04}, "structure": {"cell": {"a": 7.203, "c": 21.233}, "sites": [["La", "6c", 0, 0, 0.1663], ["Zn", "18f", 0.0019, 0.3317, 0.9566], ["As", "18f", 0.0029, 0.3371, 0.079]], "relaxed_in": "r²SCAN", "starting_structure": "a guess, made by putting other elements into another crystal's structure, and relaxing or resizing it with learned potentials"}, "ground_state": {"method": "r²SCAN", "program": "dft", "energy_above_hull_meV_per_atom": 0, "band_gap_eV": 0.97, "magnetic_order": "none"}, "notes_on_the_results": {"notes": ["The gap with spin–orbit coupling is HSE06's, less the 0.08 eV that the coupling takes from the gap in r²SCAN on this structure."]}, "run_times": {"this_property": ["HSE06 single point with band energies (14 atoms, 4×4×4 k-mesh, bands at 1 k-point): 52 s on 16 vCPUs (AMD EPYC).", "r²SCAN+SOC single point with band energies (14 atoms, 50 k-points, with a search for the band edges over many further k-points): 20 s on 16 vCPUs (AMD EPYC).", "Together these used 19 vCPU-minutes.", "Of these, the runs added for a study of the band edges with spin–orbit coupling (methods run: r²SCAN+SOC) used 5.3 vCPU-minutes.", "A calculation may also rest on runs that weren't added for it."]}}